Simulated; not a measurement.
{"material": "R-3m AgInO₂(11-20) on P-3m1 HfS₂(0001)", "family": "junctions of semiconductors and insulators", "design": {"substrate": "HfS2", "film": "AgInO2", "fit": 1}, "method": "One abrupt interface between two stoichiometric slabs in vacuum, at 0 K, with the film strained to the substrate. Indices are on the axes of each space group's standard setting. Each crystal was relaxed beforehand in r²SCAN+rVV10 in VASP. The learned potential PET-MAD ranked its faces and endings, and with D3 chose the arrangement, and but for magnetic metals and some other magnets set the film's thinning and inner displacements and each slab's far face, which DFT holds as they are. r²SCAN+rVV10 in our DFT code (PAW, 480 eV, dipole correction) relaxed up to 6 Å on each side of the interface, and the same atoms of each slab alone, for up to three pairs of endings. The values are those of the pair with the highest work of separation less the cost of its two cuts, which is the potential's less what the bare slabs gain in DFT. Band edges are those of the unstrained bulk crystals in HSE06, plus any spin–orbit shift from r²SCAN in VASP, lined up by the atoms' potentials in each slab's middle, and followed to the interface along any field there.", "check_against_measurements": {"summary": "The valence offsets were compared with published measurements on 103 pairs, whatever face was measured, and the conduction offsets on 40, many of them derived from measured gaps. They were 0.91 and 0.93 eV off (root mean square). Half of the valence offsets were within 0.38 eV, but 19 missed by over 1 eV, and the worst by 3.9 eV. Sorted afterwards, those with a face that is said to be made neutral by a partly filled plane, or with a warning of a field, did no better than predicting no change, and those with a gap of over 6 eV were about 1.2 eV off. The work and the dipole are unchecked. About a fifth of the library was added after this comparison: most of its magnets, ordered alloys and semimetals, every crystal of over 24 atoms, and those with Pr, Nd or a noble gas.", "properties": {"valence offset": {"bar": "missed, with a mean error in a change of 0.92 eV, against a bar of 0.35 and 1.76 for predicting no change", "least_change_taken_as_resolved": "0.95 eV"}, "conduction offset": {"bar": "missed, with a mean error in a change of 0.70 eV, against a bar of 0.35 and 1.42 for predicting no change", "least_change_taken_as_resolved": "0.95 eV"}}}, "known_limit": "Our DFT code often warns that a k-mesh, which is shifted off Γ, lacks the crystal's symmetry. For 107 bulk crystals with that warning, the HSE06 gaps were within 0.1 eV of VASP's. Its effect on the slabs is untested.", "warnings": ["Nothing tests how far the two crystals would react in time, or whether this interface could be grown. Other faces, endings or oxygen contents can give very different values."], "substrate": {"formula": "HfS2", "space_group": "P-3m1", "lattice_lengths_A": [3.63, 3.63, 5.885], "face": "(0001)", "cells_in_the_ending": 1, "outer_planes_before_relaxing": "S, Hf at 1.4 Å, S at 2.9 Å", "on_the_relaxed_bare_face": "each element's outermost atom lies at a depth of 0.0 Å for S and 1.4 Å for Hf", "hse06_gap_eV": 1.85, "r2scan_rvv10_gap_without_spin_orbit_coupling_eV": 1.33, "spin_orbit_coupling_included": true, "bare_ionisation_energy_eV": 6.81, "bare_electron_affinity_eV": 4.96}, "film": {"formula": "AgInO2", "space_group": "R-3m", "lattice_lengths_A": [3.275, 3.275, 18.912], "face": "(11-20)", "cells_in_the_ending": 1, "outer_planes_before_relaxing": "AgInO₂, AgInO₂ at 1.6 Å", "on_the_relaxed_bare_face": "each element's outermost atom lies at a depth of 0.0 Å for O, 0.1 Å for In and 0.2 Å for Ag", "note": "The lattice lengths are the unstrained crystal's, and the bare levels the strained film's.", "hse06_gap_eV": 1.62, "r2scan_rvv10_gap_without_spin_orbit_coupling_eV": 0.7, "spin_orbit_coupling_included": true, "bare_ionisation_energy_eV": 5.85, "bare_electron_affinity_eV": 4.24}, "fit": "2 cells of AgInO₂(11-20) on 6 of HfS₂(0001), with [2-201] along [11-20], in 68.5 Å² and 184 atoms; the film is strained by −0.3% and −4.0% in the plane and +2.1% along its normal", "values": {"valence_offset_eV": 0.77, "conduction_offset_eV": 0.54, "work_of_separation_J_per_m2": 0.44, "shortest_distance_across_A": 2.82, "interface_dipole_eV": -0.19, "alignment": "staggered (type II), with the lower conduction edge in HfS₂ and the higher valence edge in AgInO₂"}, "standard_errors": {}, "definitions": {"valence_offset_eV": "The film's valence edge less the substrate's.", "conduction_offset_eV": "The film's conduction edge less the substrate's.", "work_of_separation_J_per_m2": "The energy to part the interface into two relaxed slabs, with the film still strained.", "shortest_distance_across_A": "The shortest distance between an atom of the substrate and one of the film.", "interface_dipole_eV": "How far joining raises the film's levels against the substrate's, from where a common vacuum level puts them."}, "search": ["the learned potential PET-MAD, with D3's dispersion, relaxed 32 placings, and has a work of separation of 0.56 J/m² for this one", "HfS₂ ends, before relaxing and in one cell of its face, in S, Hf at 1.4 Å, S at 2.9 Å", "AgInO₂ ends, before relaxing and in one cell of its face, in AgInO₂, AgInO₂ at 1.6 Å"], "other_endings": [], "bonding": "shortest distance across 2.82 Å (In–S, the film's atom first); contacts within 1.17 times their covalent radii and 0.7 Å of both atoms' shortest: In–S 2.9 per nm² at 2.82–2.84 Å", "structure": {"cell_A": [[-7.26, 0.0, 0.0], [1.815, -9.431, 0.0], [0.0, 0.0, 60.48]], "symbols": "S Hf S S Hf S S Hf S S Hf S S Hf S S Hf S S Hf S S Hf S S Hf S S Hf S S Hf S S Hf S S Hf S S Hf S S Hf S S Hf S S Hf S S Hf S S Hf S S Hf S S Hf S S Hf S S Hf S S Hf S Ag In O O Ag In O O Ag In O O Ag In O O Ag In O O Ag In O O Ag In O O Ag In O O Ag In O O Ag In O O Ag In O O Ag In O O Ag In O O Ag In O O Ag In O O Ag In O O Ag In O O Ag In O O Ag In O O Ag In O O Ag In O O Ag In O O Ag In O O Ag In O O Ag In O O Ag In O O Ag In O O Ag In O O", "substrate_atoms": 72, "positions_from_the_learned_potential_A": [[-1.82, -5.25, 7.85], [-3.64, -6.3, 9.29], [-3.63, -4.2, 10.72], [-1.81, -5.24, 13.73], [-3.63, -6.29, 15.17], [-3.63, -4.19, 16.6], [-1.81, -5.24, 19.62], [-3.63, -6.29, 21.05], [-3.63, -4.19, 22.49], [-1.82, -5.22, 25.49], [-3.65, -6.3, 26.88], [-3.67, -4.2, 28.34], [-3.63, -2.1, 7.85], [-5.45, -3.16, 9.29], [-5.45, -1.06, 10.72], [-3.63, -2.1, 13.73], [-5.44, -3.14, 15.17], [-5.44, -1.05, 16.6], [-3.63, -2.1, 19.62], [-5.44, -3.14, 21.05], [-5.44, -1.05, 22.49], [-3.61, -2.09, 25.51], [-5.47, -3.12, 26.88], [-5.45, -1.03, 28.33], [-5.45, -5.25, 7.85], [-0.01, -6.3, 9.29], [-0.0, -4.2, 10.72], [-5.44, -5.24, 13.73], [0.0, -6.29, 15.17], [0.0, -4.19, 16.6], [-5.44, -5.24, 19.62], [0.0, -6.29, 21.05], [0.0, -4.19, 22.49], [-5.45, -5.22, 25.46], [0.02, -6.29, 26.91], [0.01, -4.18, 28.36], [-0.0, -2.1, 7.85], [-1.82, -3.16, 9.29], [-1.82, -1.06, 10.72], [0.0, -2.1, 13.73], [-1.81, -3.14, 15.17], [-1.81, -1.05, 16.6], [0.0, -2.1, 19.62], [-1.81, -3.14, 21.05], [-1.81, -1.05, 22.49], [-0.02, -2.09, 25.46], [-1.79, -3.16, 26.92], [-1.77, -1.02, 28.34], [-0.0, -8.39, 7.85], [-3.64, -0.01, 9.29], [-1.82, -7.34, 10.72], [0.0, -8.38, 13.73], [-3.63, -0.0, 15.17], [-1.81, -7.33, 16.6], [0.0, -8.38, 19.62], [-3.63, -0.0, 21.05], [-1.81, -7.33, 22.49], [-0.01, -8.37, 25.47], [-1.82, -9.41, 26.92], [-1.82, -7.32, 28.38], [-3.63, -8.39, 7.85], [-0.01, -0.01, 9.29], [-5.45, -7.34, 10.72], [-3.63, -8.38, 13.73], [0.0, 0.0, 15.17], [-5.44, -7.33, 16.6], [-3.63, -8.38, 19.62], [0.0, 0.0, 21.05], [-5.44, -7.33, 22.49], [-3.59, -8.38, 25.44], [-5.42, -9.39, 26.86], [-5.43, -7.33, 28.31], [-1.89, -7.23, 52.41], [-5.52, -7.24, 52.51], [-0.03, -8.17, 52.63], [-1.03, -1.6, 52.63], [-0.53, -4.88, 50.79], [-1.44, -0.17, 51.03], [-3.29, -1.18, 50.91], [-5.03, -8.59, 50.9], [-1.89, -7.24, 49.27], [-5.52, -7.24, 49.27], [-0.11, -8.3, 49.3], [-0.95, -1.47, 49.3], [-0.53, -4.89, 47.63], [-1.44, -0.17, 47.63], [-3.29, -1.21, 47.63], [-5.04, -8.56, 47.62], [-1.9, -7.24, 45.95], [-5.52, -7.24, 45.95], [-0.11, -8.28, 45.95], [-0.95, -1.48, 45.95], [-0.53, -4.89, 44.28], [-1.44, -0.17, 44.28], [-3.29, -1.21, 44.28], [-5.04, -8.56, 44.28], [-1.9, -7.24, 42.61], [-5.52, -7.24, 42.61], [-0.11, -8.28, 42.61], [-0.95, -1.48, 42.61], [-0.53, -4.89, 40.94], [-1.44, -0.17, 40.94], [-3.29, -1.21, 40.94], [-5.04, -8.56, 40.94], [-1.9, -7.24, 39.27], [-5.52, -7.24, 39.27], [-0.11, -8.28, 39.27], [-0.95, -1.48, 39.27], [-0.53, -4.89, 37.6], [-1.44, -0.17, 37.6], [-3.29, -1.21, 37.6], [-5.04, -8.56, 37.6], [-1.9, -7.24, 35.92], [-5.52, -7.24, 35.92], [-0.11, -8.28, 35.92], [-0.95, -1.48, 35.92], [-0.53, -4.89, 34.25], [-1.44, -0.16, 34.26], [-3.29, -1.21, 34.29], [-5.04, -8.54, 34.26], [-1.89, -7.24, 32.72], [-5.52, -7.24, 32.5], [-0.12, -8.26, 32.63], [-0.94, -1.5, 32.64], [-0.44, -4.85, 31.14], [-1.5, -0.2, 31.0], [-3.31, -1.11, 31.07], [-5.16, -8.68, 30.95], [-6.43, -2.52, 52.41], [-2.8, -2.53, 52.51], [-4.57, -3.45, 52.63], [-3.76, -6.31, 52.63], [-5.07, -0.17, 50.79], [-4.17, -4.88, 51.03], [-6.02, -5.9, 50.91], [-2.31, -3.87, 50.9], [-6.43, -2.52, 49.27], [-2.8, -2.53, 49.27], [-4.65, -3.58, 49.3], [-3.67, -6.18, 49.3], [-5.07, -0.17, 47.63], [-4.16, -4.88, 47.63], [-6.01, -5.92, 47.63], [-2.31, -3.84, 47.62], [-6.43, -2.53, 45.95], [-2.8, -2.53, 45.95], [-4.65, -3.57, 45.95], [-3.68, -6.2, 45.95], [-5.07, -0.17, 44.28], [-4.16, -4.88, 44.28], [-6.01, -5.92, 44.28], [-2.31, -3.84, 44.28], [-6.43, -2.53, 42.61], [-2.8, -2.53, 42.61], [-4.65, -3.57, 42.61], [-3.68, -6.2, 42.61], [-5.07, -0.17, 40.94], [-4.16, -4.88, 40.94], [-6.01, -5.92, 40.94], [-2.31, -3.84, 40.94], [-6.43, -2.53, 39.27], [-2.8, -2.53, 39.27], [-4.65, -3.57, 39.27], [-3.68, -6.2, 39.27], [-5.07, -0.17, 37.6], [-4.16, -4.88, 37.6], [-6.01, -5.92, 37.6], [-2.31, -3.84, 37.6], [-6.43, -2.53, 35.92], [-2.8, -2.53, 35.92], [-4.65, -3.57, 35.92], [-3.68, -6.2, 35.92], [-5.07, -0.16, 34.25], [-4.17, -4.89, 34.26], [-6.02, -5.95, 34.26], [-2.32, -3.84, 34.29], [-6.43, -2.52, 32.75], [-2.8, -2.52, 32.58], [-4.66, -3.56, 32.63], [-3.66, -6.23, 32.63], [-5.15, -0.2, 31.12], [-4.09, -4.87, 31.01], [-5.88, -5.81, 30.94], [-2.29, -3.95, 31.09]], "relaxed_positions_A": [[-1.82, -5.25, 7.85], [-3.64, -6.3, 9.29], [-3.63, -4.2, 10.72], [-1.81, -5.24, 13.73], [-3.63, -6.29, 15.17], [-3.63, -4.19, 16.6], [-1.81, -5.24, 19.62], [-3.63, -6.29, 21.05], [-3.63, -4.19, 22.49], [-1.81, -5.23, 25.48], [-3.65, -6.3, 26.88], [-3.66, -4.21, 28.34], [-3.63, -2.1, 7.85], [-5.45, -3.16, 9.29], [-5.45, -1.06, 10.72], [-3.63, -2.1, 13.73], [-5.44, -3.14, 15.17], [-5.44, -1.05, 16.6], [-3.63, -2.1, 19.62], [-5.44, -3.14, 21.05], [-5.44, -1.05, 22.49], [-3.61, -2.1, 25.5], [-5.47, -3.12, 26.9], [-5.45, -1.03, 28.35], [-5.45, -5.25, 7.85], [-0.01, -6.3, 9.29], [-0.0, -4.2, 10.72], [-5.44, -5.24, 13.73], [0.0, -6.29, 15.17], [0.0, -4.19, 16.6], [-5.44, -5.24, 19.62], [0.0, -6.29, 21.05], [0.0, -4.19, 22.49], [-5.45, -5.23, 25.46], [0.01, -6.29, 26.91], [0.0, -4.19, 28.36], [-0.0, -2.1, 7.85], [-1.82, -3.16, 9.29], [-1.82, -1.06, 10.72], [0.0, -2.1, 13.73], [-1.81, -3.14, 15.17], [-1.81, -1.05, 16.6], [0.0, -2.1, 19.62], [-1.81, -3.14, 21.05], [-1.81, -1.05, 22.49], [-0.02, -2.1, 25.47], [-1.8, -3.16, 26.92], [-1.78, -1.03, 28.35], [-0.0, -8.39, 7.85], [-3.64, -0.01, 9.29], [-1.82, -7.34, 10.72], [0.0, -8.38, 13.73], [-3.63, 0.0, 15.17], [-1.81, -7.33, 16.6], [0.0, -8.38, 19.62], [-3.63, 0.0, 21.05], [-1.81, -7.33, 22.49], [-0.01, -8.38, 25.47], [-1.82, -9.42, 26.92], [-1.82, -7.33, 28.37], [-3.63, -8.39, 7.85], [-0.01, -0.01, 9.29], [-5.45, -7.34, 10.72], [-3.63, -8.38, 13.73], [0.0, 0.0, 15.17], [-5.44, -7.33, 16.6], [-3.63, -8.38, 19.62], [0.0, 0.0, 21.05], [-5.44, -7.33, 22.49], [-3.6, -8.39, 25.45], [-5.42, -9.4, 26.87], [-5.43, -7.33, 28.32], [-1.9, -7.23, 52.44], [-5.53, -7.24, 52.54], [-0.04, -8.17, 52.66], [-1.04, -1.6, 52.66], [-0.54, -4.88, 50.82], [-1.45, -0.17, 51.06], [-3.3, -1.18, 50.94], [-5.04, -8.59, 50.94], [-1.9, -7.24, 49.3], [-5.53, -7.24, 49.3], [-0.12, -8.3, 49.33], [-0.96, -1.47, 49.33], [-0.54, -4.89, 47.66], [-1.44, -0.17, 47.66], [-3.29, -1.21, 47.66], [-5.04, -8.56, 47.66], [-1.9, -7.24, 45.98], [-5.53, -7.24, 45.98], [-0.12, -8.28, 45.98], [-0.96, -1.48, 45.98], [-0.54, -4.89, 44.31], [-1.44, -0.17, 44.31], [-3.29, -1.21, 44.31], [-5.04, -8.56, 44.31], [-1.9, -7.24, 42.64], [-5.53, -7.24, 42.64], [-0.12, -8.28, 42.64], [-0.96, -1.48, 42.64], [-0.54, -4.89, 40.97], [-1.44, -0.17, 40.97], [-3.29, -1.21, 40.97], [-5.04, -8.56, 40.97], [-1.9, -7.24, 39.3], [-5.53, -7.24, 39.3], [-0.12, -8.28, 39.3], [-0.96, -1.48, 39.3], [-0.54, -4.89, 37.63], [-1.44, -0.17, 37.63], [-3.29, -1.21, 37.63], [-5.04, -8.56, 37.63], [-1.9, -7.24, 35.95], [-5.53, -7.24, 35.95], [-0.12, -8.28, 35.95], [-0.96, -1.48, 35.95], [-0.54, -4.89, 34.29], [-1.44, -0.16, 34.3], [-3.29, -1.21, 34.3], [-5.04, -8.53, 34.27], [-1.9, -7.24, 32.72], [-5.53, -7.24, 32.54], [-0.13, -8.26, 32.64], [-0.94, -1.49, 32.66], [-0.47, -4.86, 31.18], [-1.49, -0.19, 31.05], [-3.29, -1.11, 31.05], [-5.15, -8.67, 30.96], [-6.43, -2.52, 52.44], [-2.8, -2.53, 52.54], [-4.58, -3.45, 52.66], [-3.76, -6.31, 52.66], [-5.08, -0.17, 50.82], [-4.17, -4.88, 51.06], [-6.02, -5.9, 50.94], [-2.32, -3.87, 50.94], [-6.44, -2.52, 49.3], [-2.81, -2.53, 49.3], [-4.66, -3.58, 49.33], [-3.68, -6.18, 49.33], [-5.08, -0.17, 47.66], [-4.17, -4.88, 47.66], [-6.01, -5.92, 47.66], [-2.32, -3.84, 47.66], [-6.44, -2.53, 45.98], [-2.81, -2.52, 45.98], [-4.65, -3.57, 45.98], [-3.68, -6.2, 45.98], [-5.08, -0.17, 44.31], [-4.17, -4.88, 44.31], [-6.01, -5.92, 44.31], [-2.32, -3.84, 44.31], [-6.44, -2.53, 42.64], [-2.81, -2.52, 42.64], [-4.65, -3.57, 42.64], [-3.68, -6.2, 42.64], [-5.08, -0.17, 40.97], [-4.17, -4.88, 40.97], [-6.01, -5.92, 40.97], [-2.32, -3.84, 40.97], [-6.44, -2.53, 39.3], [-2.81, -2.52, 39.3], [-4.65, -3.57, 39.3], [-3.68, -6.2, 39.3], [-5.08, -0.17, 37.63], [-4.17, -4.88, 37.63], [-6.01, -5.92, 37.63], [-2.32, -3.84, 37.63], [-6.44, -2.53, 35.95], [-2.81, -2.52, 35.95], [-4.65, -3.57, 35.95], [-3.68, -6.2, 35.95], [-5.07, -0.16, 34.29], [-4.17, -4.89, 34.3], [-6.02, -5.95, 34.27], [-2.32, -3.84, 34.3], [-6.43, -2.53, 32.73], [-2.81, -2.52, 32.6], [-4.67, -3.56, 32.65], [-3.66, -6.22, 32.65], [-5.14, -0.19, 31.16], [-4.12, -4.87, 31.05], [-5.9, -5.82, 30.95], [-2.31, -3.94, 31.07]], "largest_force_eV_per_A": 0.011}, "run_times": ["structure search with the learned potential PET-MAD and D3 (184 atoms): 233 s on 16 vCPUs (Intel Xeon).", "r²SCAN+rVV10 potentials and edges of a bulk crystal in our DFT code, 2 runs (3 to 4 atoms): 5 to 7 s each on 16 vCPUs (AMD EPYC, Intel Xeon).", "HSE06 band edges of a bulk crystal in our DFT code, 2 runs (3 to 4 atoms): 6 to 8 s each on 16 vCPUs (AMD EPYC).", "r²SCAN+rVV10 relaxation of a slab in our DFT code, 3 runs (72 to 184 atoms): 23 to 1,023 s each on 16 vCPUs (Intel Xeon).", "r²SCAN+rVV10 single point of a slab in our DFT code, 3 runs (72 to 184 atoms): 28 to 217 s each on 16 vCPUs (AMD EPYC, Intel Xeon)."]}